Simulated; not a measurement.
{"formula": "BaYSi2", "space_group": "Cmcm", "property": "Bader charges", "method": {"name": "r²SCAN, with Bader's analysis of the density", "program": "our DFT code", "known_error": "In our tests on over 100 crystals, our DFT code's and VASP's mean charges of an element differed by 0.01 e in the median, and by about 0.3 e at most, in perchlorates, where our DFT code's match a calculation with all the electrons."}, "notes": ["A Bader charge is not an oxidation state: in a salt it's usually smaller, and in an alloy it also counts how the atoms share the space.", "Our own script averages the atoms' charges, and gives any maximum of the density on a bond between two like atoms of a non-metal or metalloid to those atoms.", "Electrons between the atoms, as in an electride, count as an atom's unless the density has a maximum there."], "caution": "The crystal's structure or ground state is in some doubt; see the notes after the results.", "structure": {"cell": {"a": 4.429, "b": 15.108, "c": 6.483}, "sites": [["Ba", "4c", 0, 0.2228, 0.25], ["Y", "4c", 0, 0.9574, 0.25], ["Si", "8f", 0, 0.4249, 0.5632]], "relaxed_in": "r²SCAN", "starting_structure": "a guess, made by putting other elements into another crystal's structure, and relaxing or resizing it with learned potentials"}, "values": {"mean_charges_e": {"Ba": 1.0, "Y": 1.37, "Si": -1.19}, "mean_basin_volumes_Å3": {"Ba": 31.5, "Y": 20.6, "Si": 28.1}}, "ground_state": {"method": "r²SCAN", "program": "our DFT code", "energy_above_hull_meV_per_atom": 42, "magnetic_order": "antiferromagnetic"}, "notes_on_the_results": {"notes": ["The remaining notes are on the crystal's structure and ground state.", "Only some starts reach its moments, and DFT often gives such a metal moments that the real one lacks, so this one's may not be real."]}, "run_times": {"this_property": ["Our DFT code, r²SCAN single point with Bader charges, 2 runs (16 atoms, 240 k-points, spin-polarised): 90 s to 1.7 min each on 16 vCPUs (AMD EPYC)."]}}